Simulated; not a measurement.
{"material": "P6₃/mmc MnTe(0001) on P-3m1 La₂O₂Se(0001)", "family": "junctions of semiconductors and insulators", "design": {"substrate": "La2O2Se", "film": "MnTe", "fit": 1}, "method": "One abrupt interface between two stoichiometric slabs in vacuum, at 0 K, with the film strained to the substrate. Indices are on the axes of each space group's standard setting. Each crystal was relaxed beforehand in r²SCAN+rVV10 in VASP. The learned potential PET-MAD ranked its faces and endings, and with D3 chose the arrangement, and but for magnetic metals and some other magnets set the film's thinning and inner displacements and each slab's far face, which DFT holds as they are. r²SCAN+rVV10 in our DFT code (PAW, 480 eV, dipole correction) relaxed up to 6 Å on each side of the interface, and the same atoms of each slab alone, for up to three pairs of endings. The values are those of the pair with the highest work of separation less the cost of its two cuts, which is the potential's less what the bare slabs gain in DFT. Band edges are those of the unstrained bulk crystals in HSE06, plus any spin–orbit shift from r²SCAN in VASP, lined up by the atoms' potentials in each slab's middle, and followed to the interface along any field there.", "check_against_measurements": {"summary": "The valence offsets were compared with published measurements on 103 pairs, whatever face was measured, and the conduction offsets on 40, many of them derived from measured gaps. They were 0.91 and 0.93 eV off (root mean square). Half of the valence offsets were within 0.38 eV, but 19 missed by over 1 eV, and the worst by 3.9 eV. Sorted afterwards, those with a face that is said to be made neutral by a partly filled plane, or with a warning of a field, did no better than predicting no change, and those with a gap of over 6 eV were about 1.2 eV off. The work and the dipole are unchecked. About a fifth of the library was added after this comparison: most of its magnets, ordered alloys and semimetals, every crystal of over 24 atoms, and those with Pr, Nd or a noble gas.", "properties": {"valence offset": {"bar": "missed, with a mean error in a change of 0.92 eV, against a bar of 0.35 and 1.76 for predicting no change", "least_change_taken_as_resolved": "0.95 eV"}, "conduction offset": {"bar": "missed, with a mean error in a change of 0.70 eV, against a bar of 0.35 and 1.42 for predicting no change", "least_change_taken_as_resolved": "0.95 eV"}}}, "warnings": ["HSE06 can miss a magnet's gap by over 1 eV. It makes those of iron(III)'s and chromium(III)'s oxides too wide, and those of manganese(II)'s compounds too narrow.", "Nothing tests how far the two crystals would react in time, or whether this interface could be grown. Other faces, endings or oxygen contents can give very different values."], "caution": "Some of these results are doubtful; see the notes after them.", "substrate": {"formula": "La2O2Se", "space_group": "P-3m1", "lattice_lengths_A": [4.074, 4.074, 7.153], "face": "(0001)", "cells_in_the_ending": 1, "outer_planes_before_relaxing": "O, La at 0.6 Å, Se at 2.7 Å", "on_the_relaxed_bare_face": "each element's outermost atom lies at a depth of 0.0 Å for O, 0.6 Å for La and 2.6 Å for Se", "hse06_gap_eV": 3.26, "r2scan_rvv10_gap_without_spin_orbit_coupling_eV": 2.71, "spin_orbit_coupling_included": true, "bare_ionisation_energy_eV": 4.81, "bare_electron_affinity_eV": 1.55}, "film": {"formula": "MnTe", "space_group": "P6_3/mmc", "lattice_lengths_A": [4.113, 4.113, 6.571], "face": "(0001)", "cells_in_the_ending": 2, "outer_planes_before_relaxing": "Te, Mn₂ at 1.6 Å", "on_the_relaxed_bare_face": "each element's outermost atom lies at a depth of 0.0 Å for Te and 1.5 Å for Mn", "space_group_note": "The group is that without the spins. The cell was relaxed in a magnetic order of lower symmetry.", "note": "The lattice lengths are the unstrained crystal's, and the bare levels the strained film's.", "hse06_gap_eV": 1.07, "r2scan_rvv10_gap_without_spin_orbit_coupling_eV": 0.75, "spin_orbit_coupling_included": true, "bare_ionisation_energy_eV": 5.45, "bare_electron_affinity_eV": 4.38}, "fit": "2 cells of MnTe(0001) on 2 of La₂O₂Se(0001), with [2-1-10] along [11-20], in 28.7 Å² and 58 atoms; the film is strained by −0.9% and −0.9% in the plane and +0.8% along its normal", "values": {"valence_offset_eV": -0.52, "conduction_offset_eV": -2.72, "work_of_separation_J_per_m2": 0.29, "shortest_distance_across_A": 3.5, "interface_dipole_eV": 0.11, "alignment": "staggered (type II), with the lower conduction edge in MnTe and the higher valence edge in La₂O₂Se"}, "standard_errors": {}, "definitions": {"valence_offset_eV": "The film's valence edge less the substrate's.", "conduction_offset_eV": "The film's conduction edge less the substrate's.", "work_of_separation_J_per_m2": "The energy to part the interface into two relaxed slabs, with the film still strained.", "shortest_distance_across_A": "The shortest distance between an atom of the substrate and one of the film.", "interface_dipole_eV": "How far joining raises the film's levels against the substrate's, from where a common vacuum level puts them."}, "search": ["the learned potential PET-MAD, with D3's dispersion, relaxed 32 placings, and has a work of separation of 0.42 J/m² for this one", "La₂O₂Se ends, before relaxing and in one cell of its face, in O, La at 0.6 Å, Se at 2.7 Å", "MnTe(0001) is made neutral by a partly filled outer plane, and ends, before relaxing and in 2 cells of its face, in Te, Mn₂ at 1.6 Å", "the potential has no spin, and was given Mg in place of Mn"], "other_endings": [], "bonding": "shortest distance across 3.50 Å (Te–O, the film's atom first); contacts within 1.17 times their covalent radii and 0.7 Å of both atoms' shortest: Te–La 10.4 per nm² at 3.90–3.94 Å", "magnetism": ["bulk MnTe is antiferromagnetic, with 4.3 µB on Mn, which came lowest from 6 collinear starts in VASP's r²SCAN before it was relaxed, by 33 meV for each magnetic atom; longer and non-collinear orders weren't tried, and the real crystal's may differ", "in our DFT code's spheres, which differ from VASP's, its magnetic atoms nearest the interface have 4.3 to 4.4 µB on Mn, against 4.3 to 4.4 µB on Mn at the bare face; inside the slab they have 4.3 to 4.4 µB on Mn", "MnTe's cells are counted as magnetic ones, and its slab's moments needn't cancel", "MnTe's spin–orbit shifts are for one arbitrary direction of its spins", "with spins started as in the bulk, the joined cell has 10.0 µB, and its parts 10.0"], "moments_of_the_structures_atoms_bohr_magnetons": [-0.0, 0.0, 0.0, 0.0, 0.0, 0.0, 0.0, -0.0, 0.0, 0.0, -0.0, 0.0, 0.0, 0.0, 0.01, -0.0, 0.0, 0.0, 0.0, 0.0, 0.0, -0.0, -0.0, 0.0, 0.0, 0.0, 0.0, -0.0, 0.0, -0.0, 0.01, 4.36, 4.45, -0.02, 0.03, -4.33, -4.4, 0.01, 0.0, 4.34, 4.35, -0.0, 0.0, -4.33, -4.33, -0.0, 0.0, 4.34, 4.33, 0.0, -0.0, -4.34, -4.26, -0.02, 0.03, 4.39, 4.29, 0.02], "structure": {"cell_A": [[4.074, 0.0, 0.0], [0.0, 7.056, 0.0], [0.0, 0.0, 60.48]], "symbols": "O La Se La O O La Se La O O La Se La O O La Se La O O La Se La O O La Se La O Te Mn Mn Te Te Mn Mn Te Te Mn Mn Te Te Mn Mn Te Te Mn Mn Te Te Mn Mn Te Te Mn Mn Te", "substrate_atoms": 30, "positions_from_the_learned_potential_A": [[4.07, 2.35, 7.32], [2.03, 1.18, 7.87], [4.07, 0.0, 9.95], [-0.0, 2.35, 12.02], [2.04, 1.18, 12.65], [-0.0, 2.35, 14.42], [2.04, 1.18, 15.05], [0.0, 0.0, 17.11], [-0.0, 2.35, 19.17], [2.04, 1.18, 19.8], [-0.0, 2.35, 21.57], [2.04, 1.18, 22.22], [4.07, 7.04, 24.26], [4.07, 2.35, 26.33], [2.03, 1.21, 26.76], [2.04, 5.88, 7.32], [4.07, 4.7, 7.87], [2.04, 3.53, 9.95], [2.04, 5.88, 12.02], [4.07, 4.7, 12.65], [2.04, 5.88, 14.42], [4.07, 4.7, 15.05], [2.04, 3.53, 17.11], [2.04, 5.88, 19.17], [4.07, 4.7, 19.8], [2.04, 5.88, 21.57], [4.07, 4.71, 22.22], [2.03, 3.56, 24.24], [2.03, 5.9, 26.41], [0.01, 4.66, 26.9], [2.0, 0.54, 53.16], [2.0, 5.82, 51.15], [4.04, 1.59, 51.59], [2.0, 3.25, 49.94], [4.04, 6.75, 49.41], [2.0, 5.47, 47.86], [4.03, 2.16, 47.98], [4.03, 4.4, 46.17], [2.0, 0.87, 46.17], [2.0, 5.58, 44.52], [4.03, 2.05, 44.52], [2.0, 3.22, 42.86], [4.03, 6.75, 42.86], [2.0, 5.58, 41.21], [4.03, 2.05, 41.21], [4.03, 4.4, 39.55], [2.0, 0.87, 39.55], [2.0, 5.58, 37.9], [4.03, 2.05, 37.9], [2.0, 3.22, 36.24], [4.03, 6.75, 36.24], [1.99, 5.5, 34.5], [4.03, 2.13, 34.58], [4.03, 4.39, 32.48], [2.0, 0.88, 32.96], [2.01, 5.95, 30.93], [4.03, 1.85, 31.28], [4.05, 7.03, 29.3]], "relaxed_positions_A": [[4.07, 2.35, 7.32], [2.03, 1.18, 7.87], [4.07, 0.0, 9.95], [0.0, 2.35, 12.02], [2.04, 1.18, 12.65], [0.0, 2.35, 14.42], [2.04, 1.18, 15.05], [0.0, 0.0, 17.11], [0.0, 2.35, 19.17], [2.04, 1.18, 19.8], [0.0, 2.35, 21.57], [2.04, 1.18, 22.21], [4.07, 7.04, 24.27], [4.07, 2.34, 26.3], [2.03, 1.19, 26.82], [2.04, 5.88, 7.32], [4.07, 4.7, 7.87], [2.04, 3.53, 9.95], [2.04, 5.88, 12.02], [4.07, 4.7, 12.65], [2.04, 5.88, 14.42], [4.07, 4.7, 15.05], [2.04, 3.53, 17.11], [2.04, 5.88, 19.17], [4.07, 4.7, 19.8], [2.04, 5.88, 21.57], [4.07, 4.7, 22.2], [2.04, 3.54, 24.26], [2.03, 5.88, 26.34], [-0.0, 4.68, 26.89], [2.0, 0.54, 53.02], [2.0, 5.82, 51.02], [4.04, 1.59, 51.46], [2.0, 3.25, 49.8], [4.04, 6.75, 49.28], [2.0, 5.47, 47.72], [4.03, 2.16, 47.84], [4.03, 4.4, 46.04], [2.0, 0.87, 46.04], [2.0, 5.58, 44.38], [4.03, 2.05, 44.38], [2.0, 3.22, 42.73], [4.03, 6.75, 42.73], [2.0, 5.58, 41.07], [4.03, 2.05, 41.07], [4.03, 4.4, 39.42], [2.0, 0.87, 39.42], [2.0, 5.58, 37.76], [4.03, 2.05, 37.76], [2.0, 3.22, 36.11], [4.03, 6.75, 36.11], [2.0, 5.48, 34.38], [4.03, 2.13, 34.5], [4.04, 4.38, 32.53], [2.0, 0.89, 32.99], [2.01, 5.97, 30.96], [4.04, 1.86, 31.36], [4.05, 7.05, 29.47]], "largest_force_eV_per_A": 0.036}, "notes_on_the_results": {"warnings": ["MnTe's bare levels, and so the dipole, are those of its partly filled plane, and may be far from a real surface's. So may the line-up, where the crystals hardly bond."]}, "run_times": ["structure search with the learned potential PET-MAD and D3 (58 atoms): 183 s on 16 vCPUs (AMD EPYC).", "r²SCAN+rVV10 potentials and edges of a bulk crystal in our DFT code, 2 runs (4 to 5 atoms): 5 to 6 s each on 16 vCPUs (AMD EPYC).", "HSE06 band edges of a bulk crystal in our DFT code, 2 runs (4 to 5 atoms): 7 to 14 s each on 16 vCPUs (AMD EPYC).", "r²SCAN+rVV10 relaxation of a slab in our DFT code, 3 runs (28 to 58 atoms): 29 to 368 s each on 16 vCPUs (AMD EPYC).", "r²SCAN+rVV10 single point of a slab in our DFT code, 3 runs (28 to 58 atoms): 40 to 348 s each on 16 vCPUs (AMD EPYC)."]}